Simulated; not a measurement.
{"formula": "Fr2In(IO3)6", "space_group": "R-3", "property": "band gap", "method": {"name": "HSE06, without phonons or spin–orbit coupling", "program": "dft", "known_error": "In our tests HSE06 and r²SCAN disagreed on which magnets are half-metals, as on Co₂MnSi and Co₂FeSi, and we have no test of one spin's gap against measurement."}, "notes": ["HSE06 exaggerates a metal's splitting of the spins, and can make a half-metal of one that really has no such gap, or no moments.", "The calculation keeps the crystal's symmetry, so it could miss a gap that needs orbitals or charges to order, or atoms to pair.", "The remaining notes are on the crystal's structure and ground state.", "Nearly all the compounds of Fr from which the hull is built are copies of like elements' compounds, so a missing competing phase is likelier than usual.", "Without a U, r²SCAN can turn an insulating oxide or halide with moments into a metal.", "r²SCAN can give a metal moments that are too large, or that the real one lacks, and can choose the wrong order."], "caution": "The crystal's structure or ground state is in some doubt; see the notes after the results.", "structure": {"cell": {"a": 11.96, "c": 11.875}, "sites": [["Fr", "6c", 0, 0, 0.339], ["In", "3a", 0, 0, 0], ["I", "18f", 0.0245, 0.4038, 0.7773], ["O", "18f", 0.0275, 0.5743, 0.3606], ["O", "18f", 0.0392, 0.1528, 0.1152], ["O", "18f", 0.0591, 0.5409, 0.1331]], "relaxed_in": "r²SCAN", "starting_structure": "a guess, made by putting other elements into another crystal's structure, with its cell estimated from like compounds, by learned potentials and a fit to DFT's volumes"}, "values": {"band_gap_eV": 0.0, "gap_of_one_spin_eV": 4.96}, "ground_state": {"method": "r²SCAN", "program": "dft", "energy_above_hull_meV_per_atom": 42, "band_gap_eV": 0.0, "band_gap_with_spin_orbit_eV": 0.0, "magnetic_order": "ferromagnetic", "kind_of_order_is_decided_in_this_method": false}, "notes_on_the_results": {"notes": ["It is a half-metal in HSE06: the majority spin has a gap of 4.96 eV, with the Fermi level about 0.3 eV above the gap's lower edge.", "In r²SCAN it is a half-metal too.", "The remaining notes are on the crystal's structure and ground state.", "The magnetic order is undecided, since the lowest states are too close to rank with confidence.", "The ground state's Fermi level lies about 0.1 eV below a gap of about 3.9 eV, with 1 hole between them for every 27 atoms. A functional without exact exchange, or a high symmetry, can spread out a carrier that the real crystal traps."]}, "run_times": {"this_property": ["HSE06 single point with band energies (27 atoms, 3×3×3 k-mesh, bands at 3 k-points, spin-polarised): 71 s on 32 vCPUs (Intel Xeon)."]}}